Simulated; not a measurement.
{"reaction": "Cu(acac)2 + AlH(CH3)2 → CuH(acac) + Al(acac)(CH3)2", "what": "Exchange of ligands in the gas: acac on Cu changes places with H on the Al of AlH(CH3)2.", "abbreviations": {"acac": "acetylacetonate, C5H7O2"}, "about": "One reaction of two uncharged molecules in the gas. The first is a precursor for atomic layer or chemical vapour deposition, a fragment of one or the product of its earlier exchanges, and the other a co-reactant, etchant, by-product or radical that it may meet. Such reactions run where doses overlap, and are only analogues of those on a surface. The reaction was listed by rule, so the same pair may react faster in another way, and its molecules may never have been made. Each is taken as a monomer, though some, such as BH3 and many of Al's, dimerise. Formulas show which atoms are joined, and no multiple bonds.", "method": {"program": "PySCF 2.15.1, in Gaussian basis sets with density fitting. Elements beyond Kr have scalar-relativistic core potentials, and lighter ones no relativity.", "search": "The learned potential OrbMol-v2 searched each molecule's shapes, conformers and spins. It sought the path from random guesses with the bonds half made, and by drawing the free molecules together, and followed each saddle down on both sides. Isomers of one complex are taken to interconvert freely.", "structures": "The lowest few forms of each molecule and the lowest path's saddles were relaxed in ωB97X-D3(BJ), in def2-TZVP with def2-SVP on C and H. So were that path's intermediates, and the reactants' complex and the deepest one where the potential binds them by over 34 kJ/mol, in one whole spin. That functional also gave the harmonic vibrations (by finite differences), the dipoles, the Mayer bond orders and the Hirshfeld charges, whose free atoms are spherical, spin-restricted Hartree–Fock ones.", "energies": "Single points on those structures in def2-TZVPD, with no counterpoise correction. ωB97M-V is the main method, and each molecule has the spin that is lowest in it. Open shells are unrestricted, and so is a singlet saddle, pair's complex or molecule with a partly filled d shell, where ωB97X-D3(BJ) finds that lower. Those states were tested for stability only in that functional, from which the others start. The d⁰ molecules of Cr, Ru and Os were tested too, unless a doubt says otherwise, but are taken as open shells only where all four functionals prefer that by 8 kJ/mol or more, since exact exchange favours it. Other singlet molecules are restricted and untested. r²SCAN has no exact exchange, and usually puts barriers too low. Spin–orbit coupling is left out, but for the levels of free O, OH and halogen atoms, which are from separate first-order PBE0 runs in our DFT code.", "thermal_terms": "Ideal gases at 1 bar, of rigid rotors with unscaled harmonic vibrations, each in one conformer. The entropy of modes under about 100 cm⁻¹ is damped by Grimme's formula. All the methods share these terms.", "rates": "Transition-state theory from the free reactants over each saddle, with Eckart's tunnelling. That is in series with their meeting, as hard spheres 5 Å across, and with the products' parting, by detailed balance with such a meeting (or for a single product, with its falling apart at kT/h). They're forward rates, in the limit of high pressure, with any complex in a steady state. An error of 10 kJ/mol changes one eightfold at 300 °C. The shared entropies' error can be tenfold too, and isn't in the spread."}, "known_errors": ["Against measurements on small molecules, ωB97M-V missed three of our five marks. Its reaction enthalpies are off by 7 kJ/mol on average (8%) in 27 cases with no transition metal, which passed, and by 20 (24%) in 14 with one, which missed. Its 16 rates of abstraction are off threefold on average, which passed. Its 12 other rates are off twentyfold, and their changes between like cases by 106%, which missed. The worst are its only two of transition metals: Ti(NMe2)4 with NH3 is ten million times too slow, for no known reason, and Fe(CO)4 with H2, which changes spin, 20,000 times too fast. Its 20 activation energies are off by 7 kJ/mol (42%), which missed. In that order CCSD(T), which lacks that Ti case, is off by 6%, 16%, elevenfold, eightfold and 21%. Four more cases have no calculated rate. Nearly all the rates are of silanes and germanes, and none is of Mo, W, Ru, Rh or Ir, nor of an exchange between centres, a silylation, an addition to an oxo or a transfer of O.", "In 47 random cases with a rate, most of them small, a separate search from other random starts gave one over ten times higher in 1 (2%), by 300,000 times, and over ten times lower in 2.", "DFT refines only the potential's lowest saddle for a stage, unless that fails. "], "molecules": {"Cu(acac)2": {"spin": "doublet", "reacting_bonds": ["Cu–O 1.92 Å, order 0.58; summed over that group's 2 donor atoms, 1.16"], "charges_e": ["Cu +0.65"], "dipole_D": 0.0, "symmetry_number": 4}, "AlH(CH3)2": {"spin": "singlet", "reacting_bonds": ["Al–H 1.59 Å, order 0.94"], "charges_e": ["Al +0.55"], "dipole_D": 0.75, "symmetry_number": 2}, "CuH(acac)": {"spin": "doublet", "reacting_bonds": ["Cu–H 1.50 Å, order 0.94"], "charges_e": ["Cu +0.52"], "dipole_D": 3.43, "symmetry_number": 1}, "Al(acac)(CH3)2": {"spin": "singlet", "reacting_bonds": ["Al–O 1.85 Å, order 0.67; summed over that group's 2 donor atoms, 1.34"], "charges_e": ["Al +0.50"], "dipole_D": 4.59, "symmetry_number": 2}}, "reaction_enthalpy_at_298_K_kJ_mol": {"ωB97M-V": -112.4, "PW6B95-D3(BJ)": -109.0, "PBE0-D3(BJ)": -108.3, "r²SCAN-D4": -109.5, "range": "4.1 kJ/mol, 4% of their mean size", "signs": "agree"}, "of_which_zero_point_kJ_mol": 3.9, "reaction_entropy_at_298_K_J_mol_K": 5.5, "ωB97M-V_reaction_free_energy_at_1_bar_kJ_mol": {"100 °C": -115.1, "200 °C": -116.6, "300 °C": -118.3, "400 °C": -120.1}, "paths": [{"whole_spin": "doublet", "tries": 328, "path": "The lowest found. A lower one may exist.", "stages": [{"saddle_between": "the reactants' complex and an intermediate with both the old and the new bonds, by descents on the potential, whose saddle is like this one", "imaginary_mode_cm-1": "53i", "enthalpy_over_the_free_reactants_at_298_K_kJ_mol": {"ωB97M-V": -104.8, "PW6B95-D3(BJ)": -104.9, "PBE0-D3(BJ)": -103.8, "r²SCAN-D4": -107.1, "range": "3.3 kJ/mol, 3% of their mean size", "signs": "agree"}, "of_which_zero_point_kJ_mol": 7.0, "entropy_at_298_K_J_mol_K": -189.2, "parting": ["Cu–O 1.97 Å, order 0.50; summed over that group's 2 donor atoms, 0.75", "Al–H 1.67 Å, order 0.66"], "forming": ["Cu–H 1.88 Å, order 0.32", "Al–O 1.90 Å, order 0.50"], "other_bonds_between_the_two": ["Cu–Al 2.74 Å, order 0.16"], "charge_on_the_first_reactants_atoms_e": 0.26, "spin_on_them": 0.99, "structure_Å": "Cu 0.00 0.00 0.00; C 0.47 -0.91 4.15; H 1.37 -1.51 4.36; H 0.71 0.15 4.34; H -0.33 -1.25 4.82; C 0.10 -1.10 2.70; O 0.48 -0.23 1.90; C -0.63 -2.30 2.36; H -0.97 -2.93 3.18; C -0.81 -2.75 1.07; C -1.46 -4.08 0.79; H -1.80 -4.58 1.70; H -0.74 -4.71 0.26; H -2.31 -3.92 0.11; O -0.43 -2.09 0.01; C -1.70 0.93 -3.72; H -2.60 0.31 -3.65; H -0.96 0.37 -4.31; H -1.94 1.87 -4.23; C -1.15 1.15 -2.33; O -0.89 0.08 -1.69; C -0.97 2.45 -1.84; H -1.24 3.29 -2.49; C -0.52 2.75 -0.54; C -0.45 4.19 -0.09; H -1.10 4.32 0.79; H -0.75 4.89 -0.88; H 0.58 4.41 0.24; O -0.17 1.90 0.33; Al 1.25 -2.29 -0.86; C 2.35 -3.34 0.38; H 3.39 -3.44 0.01; H 1.97 -4.37 0.52; H 2.41 -2.88 1.38; C 0.95 -2.88 -2.70; H 1.87 -2.86 -3.30; H 0.56 -3.92 -2.74; H 0.21 -2.23 -3.21; H 1.59 -0.66 -0.74"}, {"saddle_between": "an intermediate with both the old and the new bonds and the products' complex, by descents on the potential, whose saddle is like this one", "imaginary_mode_cm-1": "75i", "enthalpy_over_the_free_reactants_at_298_K_kJ_mol": {"ωB97M-V": -112.6, "PW6B95-D3(BJ)": -116.3, "PBE0-D3(BJ)": -113.7, "r²SCAN-D4": -118.8, "range": "6.2 kJ/mol, 5% of their mean size", "signs": "agree"}, "of_which_zero_point_kJ_mol": 8.6, "entropy_at_298_K_J_mol_K": -187.2, "parting": ["Cu–O 1.97 Å, order 0.37", "Al–H 1.79 Å, order 0.35"], "forming": ["Cu–H 1.58 Å, order 0.59", "Al–O 1.86 Å, order 0.67; summed over that group's 2 donor atoms, 0.81"], "other_bonds_between_the_two": ["Cu–Al 2.81 Å, order 0.28"], "charge_on_the_first_reactants_atoms_e": 0.21, "spin_on_them": 0.86, "structure_Å": "Cu 0.00 0.00 0.00; C 0.63 2.19 3.56; H 1.68 2.47 3.38; H 0.01 3.05 3.29; H 0.49 1.96 4.62; C 0.27 1.03 2.66; O 0.40 1.25 1.41; C -0.18 -0.18 3.22; H -0.25 -0.24 4.31; C -0.53 -1.32 2.47; C -0.99 -2.57 3.19; H -0.97 -2.46 4.28; H -0.34 -3.40 2.89; H -2.01 -2.81 2.85; O -0.50 -1.41 1.21; C -2.73 3.81 -2.39; H -3.58 3.55 -1.74; H -3.06 3.67 -3.43; H -2.45 4.87 -2.23; C -1.59 2.87 -2.10; O -1.88 1.63 -2.23; C -0.34 3.37 -1.71; H -0.22 4.45 -1.65; C 0.71 2.54 -1.31; C 2.00 3.12 -0.79; H 2.10 2.81 0.26; H 2.02 4.22 -0.85; H 2.84 2.69 -1.35; O 0.64 1.27 -1.37; Al -0.94 0.08 -2.65; C 0.38 0.29 -4.09; H 0.64 1.35 -4.26; H 0.02 -0.12 -5.05; H 1.32 -0.23 -3.84; C -2.45 -1.13 -2.98; H -3.04 -0.81 -3.86; H -2.10 -2.16 -3.18; H -3.14 -1.19 -2.12; H -0.42 -0.89 -1.24"}], "lowest_complexes_found": [{"what": "the products' complex", "enthalpy_over_the_free_reactants_at_298_K_kJ_mol": {"ωB97M-V": -172.5, "PW6B95-D3(BJ)": -167.9, "PBE0-D3(BJ)": -159.6, "r²SCAN-D4": -163.7, "range": "12.9 kJ/mol, 8% of their mean size", "signs": "agree"}, "entropy_at_298_K_J_mol_K": -185.8, "parting": ["Cu–O 2.08 Å, order 0.26", "Al–H 4.26 Å, order 0.00"], "forming": ["Cu–H 1.52 Å, order 0.93", "Al–O 1.91 Å, order 0.50; summed over that group's 2 donor atoms, 1.04"], "other_bonds_between_the_two": ["O–Al 2.10 Å, order 0.29"], "charge_on_the_first_reactants_atoms_e": 0.28, "spin_on_them": 0.81}, {"what": "an intermediate with both the old and the new bonds", "enthalpy_over_the_free_reactants_at_298_K_kJ_mol": {"ωB97M-V": -126.0, "PW6B95-D3(BJ)": -127.3, "PBE0-D3(BJ)": -126.1, "r²SCAN-D4": -130.4, "range": "4.4 kJ/mol, 3% of their mean size", "signs": "agree"}, "entropy_at_298_K_J_mol_K": -168.2, "parting": ["Cu–O 1.98 Å, order 0.46; summed over that group's 2 donor atoms, 0.54", "Al–H 1.73 Å, order 0.42"], "forming": ["Cu–H 1.64 Å, order 0.55", "Al–O 1.84 Å, order 0.65"], "other_bonds_between_the_two": ["Cu–Al 2.68 Å, order 0.24"], "charge_on_the_first_reactants_atoms_e": 0.17, "spin_on_them": 0.88}]}], "rates": {"°C": [100, 200, 300, 400], "log10_rate_constant_cm3_per_molecule_and_s": {"ωB97M-V": [-9.5, -9.4, -9.4, -9.4], "PW6B95-D3(BJ)": [-9.5, -9.4, -9.4, -9.4], "PBE0-D3(BJ)": [-9.5, -9.4, -9.4, -9.4], "r²SCAN-D4": [-9.5, -9.4, -9.4, -9.4], "range": [0.0, 0.0, 0.0, 0.0]}, "ωB97M-V_log10_chance_per_collision": [0.0, 0.0, 0.0, 0.0], "ωB97M-V_limited_at_300_°C_by": "the reactants' meeting, so this is only a ceiling, and the need to line up can make the real rate far lower", "ωB97M-V_tunnelling_factor_at_the_highest_saddle": [1.0, 1.0, 1.0, 1.0]}, "doubts": ["Some of these results are doubtful; see the notes after them."], "notes_on_the_results": {"doubts": ["Its highest saddle lies below the free reactants in electronic energy, where transition-state theory overstates the rate. No barrier was sought on the way into the complex before it."]}, "run_times": ["search over shapes, conformers and spins, with the learned potential OrbMol-v2 (29 atoms): 70 s on 16 vCPUs (Intel Xeon).", "ωB97X-D3(BJ) relaxations and vibrations, and single points in four functionals, in PySCF (29 atoms): 5,651 s on 16 vCPUs (AMD EPYC).", "search over shapes, conformers and spins, with the learned potential OrbMol-v2, 3 runs (10 to 23 atoms): 15 to 71 s each on 4 vCPUs (AMD EPYC).", "ωB97X-D3(BJ) relaxations and vibrations, and single points in four functionals, in PySCF (10 atoms): 106 s on 4 vCPUs (AMD EPYC).", "ωB97X-D3(BJ) relaxations and vibrations, and single points in four functionals, in PySCF, 2 runs (16 to 23 atoms): 1,598 to 1,817 s each on 8 vCPUs (AMD EPYC).", "search for a reaction's path, with the learned potential OrbMol-v2, 2 runs (39 atoms): 3,362 to 3,984 s each on 16 vCPUs (AMD EPYC, Intel Xeon).", "ωB97X-D3(BJ) saddle search and vibrations, and single points in four functionals, in PySCF, 2 runs (39 atoms): 14,560 to 17,401 s each on 32 vCPUs (AMD EPYC, Intel Xeon).", "ωB97X-D3(BJ) relaxation of a complex, its vibrations, and single points in four functionals, in PySCF, 3 runs (39 atoms): 13,237 to 14,869 s each on 32 vCPUs (AMD EPYC, Intel Xeon)."]}